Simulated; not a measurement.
{"material": "amorphous Al₃₂Mg₂₉Si₂₃Sc₁₆ oxide", "family": "silicate, aluminate and oxynitride glasses", "design": {"Al": 32, "Mg": 29, "Sr": 0, "La": 0, "Y": 0, "Sc": 16, "Ta": 0, "Ti": 0, "nitrogen": 0}, "nominal_atomic_percent": {"Al": 12.96, "Mg": 11.74, "Si": 9.31, "Sc": 6.48, "O": 59.51}, "method": "One small cell of this glass, which a learned potential quenched from the melt. r²SCAN in the DFT code relaxed the atoms without spin, in a cell whose volume the potential had set, and HSE06 was run on the result. A gap lies between a cell's highest filled and lowest empty levels at Γ, so tail and defect states count. The formation energy is from the elements' crystals and O₂ and N₂ molecules, with no correction. The quench is many orders of magnitude faster than any real melt's, and the glass has no hydrogen or pores, so a deposited film may be denser or lighter. This composition may crystallise or unmix when it is really melted.", "check_against_measurements": "None of these values has been checked against measurements.", "atoms_in_the_cell": {"Al": 10, "Mg": 9, "O": 47, "Sc": 6, "Si": 7}, "shows_crystalline_order": false, "formation_energy_ev_per_atom": -3.126, "r2scan_gap_ev": 4.173, "hse06_gap_ev": 5.227, "relaxation": {"converged": true, "steps": 7, "energy_change_ev": -0.083, "largest_force_left_ev_per_angstrom": 0.05}, "structure_from_the_learned_potential": {"cubic_cell_side_angstrom": 9.874, "positions_angstrom": {"Al": [[1.432, 9.722, 1.419], [2.681, 2.485, 0.233], [5.398, 4.378, 7.853], [5.83, 9.612, 7.474], [4.325, 7.963, 5.334], [9.801, 4.289, 8.358], [2.751, 4.941, 8.238], [5.576, 1.878, 9.777], [9.381, 4.796, 1.441], [8.593, 1.698, 0.224]], "Mg": [[3.731, 2.071, 2.883], [2.045, 7.251, 3.177], [0.921, 7.243, 9.36], [3.893, 4.789, 1.113], [7.546, 2.266, 7.356], [5.282, 7.111, 8.479], [6.485, 9.715, 2.27], [8.933, 9.685, 4.273], [7.13, 2.77, 2.755]], "O": [[1.412, 3.95, 7.469], [8.299, 0.481, 8.609], [1.382, 3.005, 4.752], [8.635, 3.208, 1.483], [1.493, 5.814, 4.585], [0.19, 8.526, 5.447], [8.92, 2.851, 8.712], [3.928, 4.128, 6.835], [6.752, 3.876, 6.037], [3.305, 4.063, 3.403], [9.707, 0.766, 1.292], [2.123, 1.631, 1.696], [6.15, 3.011, 8.589], [4.371, 2.666, 0.95], [6.133, 4.518, 3.193], [2.679, 1.715, 8.555], [3.019, 9.022, 2.107], [5.022, 0.566, 8.761], [7.963, 8.542, 3.012], [1.973, 6.507, 7.807], [7.715, 6.327, 5.096], [6.9, 1.336, 0.935], [4.484, 8.473, 7.034], [0.555, 7.972, 1.98], [8.423, 6.18, 2.109], [8.988, 5.167, 6.996], [9.826, 5.427, 9.74], [2.664, 8.231, 4.823], [5.553, 7.945, 2.068], [6.427, 5.799, 7.501], [5.261, 9.241, 4.603], [4.918, 6.407, 4.788], [0.778, 4.287, 2.591], [2.085, 0.366, 6.43], [1.072, 0.338, 3.828], [9.467, 7.859, 7.991], [8.281, 8.231, 0.406], [4.436, 5.345, 9.029], [3.34, 6.497, 1.865], [4.114, 1.937, 5.137], [8.448, 1.635, 3.82], [6.852, 8.351, 8.083], [5.728, 1.459, 3.353], [6.388, 0.931, 6.236], [2.364, 4.177, 0.006], [4.147, 8.116, 9.702], [1.613, 9.089, 9.633]], "Sc": [[6.586, 6.503, 3.413], [3.063, 9.573, 8.409], [0.242, 2.114, 2.886], [4.887, 4.37, 4.78], [0.493, 6.723, 6.405], [2.468, 2.456, 6.56]], "Si": [[1.741, 4.355, 3.921], [8.819, 7.758, 1.858], [4.038, 7.921, 1.423], [7.49, 5.345, 6.338], [5.398, 0.951, 4.889], [8.317, 8.723, 8.702], [1.561, 9.399, 5.158]]}}, "structure_relaxed_by_dft": {"cubic_cell_side_angstrom": 9.874, "positions_angstrom": {"Al": [[1.429, 9.727, 1.444], [2.68, 2.482, 0.213], [5.391, 4.388, 7.845], [5.82, 9.627, 7.503], [4.353, 7.979, 5.328], [9.806, 4.271, 8.372], [2.743, 4.928, 8.198], [5.583, 1.898, 9.786], [9.4, 4.799, 1.445], [8.598, 1.67, 0.228]], "Mg": [[3.726, 2.093, 2.865], [2.051, 7.227, 3.182], [0.883, 7.244, 9.341], [3.846, 4.805, 1.069], [7.518, 2.315, 7.348], [5.271, 7.115, 8.478], [6.46, 9.706, 2.299], [8.976, 9.679, 4.222], [7.161, 2.748, 2.758]], "O": [[1.401, 3.923, 7.454], [8.301, 0.461, 8.66], [1.385, 3.002, 4.732], [8.678, 3.198, 1.513], [1.512, 5.807, 4.616], [0.218, 8.496, 5.402], [8.911, 2.84, 8.718], [3.917, 4.151, 6.818], [6.734, 3.898, 6.058], [3.321, 4.084, 3.412], [9.697, 0.755, 1.328], [2.128, 1.641, 1.677], [6.14, 3.027, 8.592], [4.366, 2.692, 0.938], [6.177, 4.533, 3.239], [2.68, 1.695, 8.543], [3.034, 9.028, 2.096], [5.016, 0.576, 8.787], [7.962, 8.542, 2.995], [1.925, 6.493, 7.785], [7.733, 6.335, 5.118], [6.897, 1.36, 0.968], [4.493, 8.484, 7.025], [0.563, 7.957, 2.011], [8.433, 6.17, 2.13], [8.984, 5.153, 7.008], [9.834, 5.42, 9.742], [2.701, 8.245, 4.793], [5.542, 7.934, 2.068], [6.42, 5.818, 7.505], [5.295, 9.248, 4.585], [4.936, 6.418, 4.776], [0.802, 4.312, 2.595], [2.063, 0.351, 6.423], [1.085, 0.325, 3.81], [9.443, 7.848, 7.949], [8.347, 8.188, 0.391], [4.411, 5.356, 9.009], [3.33, 6.501, 1.846], [4.096, 1.925, 5.15], [8.463, 1.633, 3.846], [6.842, 8.359, 8.104], [5.724, 1.485, 3.37], [6.371, 0.943, 6.257], [2.343, 4.158, 9.838], [4.129, 8.114, 9.693], [1.589, 9.091, 9.646]], "Sc": [[6.618, 6.494, 3.427], [3.032, 9.561, 8.422], [0.235, 2.136, 2.894], [4.879, 4.399, 4.784], [0.462, 6.698, 6.383], [2.443, 2.43, 6.558]], "Si": [[1.751, 4.36, 3.927], [8.834, 7.747, 1.864], [4.031, 7.921, 1.414], [7.489, 5.35, 6.36], [5.387, 0.96, 4.897], [8.315, 8.714, 8.702], [1.577, 9.383, 5.136]]}}, "run_times": ["a learned potential's quench at 7 K/ps in LAMMPS, 4 melts to a run, 4 runs (400 to 403 atoms): 5,198 to 5,277 s each on 4 vCPUs (AMD EPYC).", "a learned potential's quench of 6 small cells in LAMMPS (79 atoms): 226 s on 4 vCPUs (AMD EPYC).", "r²SCAN relaxation, 6 runs (79 to 84 atoms): 14 to 38 s each on 16 vCPUs (AMD EPYC).", "r²SCAN single point, 6 runs (79 to 84 atoms): 8 to 24 s each on 16 vCPUs (AMD EPYC, Intel Xeon).", "HSE06 single point, 6 runs (79 to 84 atoms): 30 to 86 s each on 16 vCPUs (AMD EPYC, Intel Xeon)."]}